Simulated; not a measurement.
{"material": "P-4m2 HgCdTe₂(112) [zincblende (110)] on P-3m1 HfS₂(0001)", "family": "junctions of semiconductors and insulators", "design": {"substrate": "HfS2", "film": "HgCdTe2", "fit": 1}, "method": "One abrupt interface between two stoichiometric slabs in vacuum, at 0 K, with the film strained to the substrate. Indices are on the axes of each space group's standard setting. Each crystal was relaxed beforehand in r²SCAN+rVV10 in VASP. The learned potential PET-MAD ranked its faces and endings, and with D3 chose the arrangement, and but for magnetic metals and some other magnets set the film's thinning and inner displacements and each slab's far face, which DFT holds as they are. r²SCAN+rVV10 in our DFT code (PAW, 480 eV, dipole correction) relaxed up to 6 Å on each side of the interface, and the same atoms of each slab alone, for up to three pairs of endings. The values are those of the pair with the highest work of separation less the cost of its two cuts, which is the potential's less what the bare slabs gain in DFT. Band edges are those of the unstrained bulk crystals in HSE06, plus any spin–orbit shift from r²SCAN in VASP, lined up by the atoms' potentials in each slab's middle, and followed to the interface along any field there.", "check_against_measurements": {"summary": "The valence offsets were compared with published measurements on 103 pairs, whatever face was measured, and the conduction offsets on 40, many of them derived from measured gaps. They were 0.91 and 0.93 eV off (root mean square). Half of the valence offsets were within 0.38 eV, but 19 missed by over 1 eV, and the worst by 3.9 eV. Sorted afterwards, those with a face that is said to be made neutral by a partly filled plane, or with a warning of a field, did no better than predicting no change, and those with a gap of over 6 eV were about 1.2 eV off. The work and the dipole are unchecked. About a fifth of the library was added after this comparison: most of its magnets, ordered alloys and semimetals, every crystal of over 24 atoms, and those with Pr, Nd or a noble gas.", "properties": {"valence offset": {"bar": "missed, with a mean error in a change of 0.92 eV, against a bar of 0.35 and 1.76 for predicting no change", "least_change_taken_as_resolved": "0.95 eV"}, "conduction offset": {"bar": "missed, with a mean error in a change of 0.70 eV, against a bar of 0.35 and 1.42 for predicting no change", "least_change_taken_as_resolved": "0.95 eV"}}}, "warnings": ["Spin–orbit coupling may close or invert HgCdTe₂'s gap, which these edges don't allow for, so they may be out by a few tenths of an eV.", "HgCdTe₂ is a small ordered cell, which stands for a crystal whose mixed atoms are usually disordered. Its gap and band edges may differ from a random one's by a few tenths of an eV.", "Nothing tests how far the two crystals would react in time, or whether this interface could be grown. Other faces, endings or oxygen contents can give very different values."], "substrate": {"formula": "HfS2", "space_group": "P-3m1", "lattice_lengths_A": [3.63, 3.63, 5.885], "face": "(0001)", "cells_in_the_ending": 1, "outer_planes_before_relaxing": "S, Hf at 1.4 Å, S at 2.9 Å", "on_the_relaxed_bare_face": "each element's outermost atom lies at a depth of 0.0 Å for S and 1.4 Å for Hf", "hse06_gap_eV": 1.85, "r2scan_rvv10_gap_without_spin_orbit_coupling_eV": 1.33, "spin_orbit_coupling_included": true, "bare_ionisation_energy_eV": 6.81, "bare_electron_affinity_eV": 4.96}, "film": {"formula": "HgCdTe2", "space_group": "P-4m2", "lattice_lengths_A": [4.609, 4.609, 6.555], "face": "(112)", "cells_in_the_ending": 1, "outer_planes_before_relaxing": "HgCdTe₂, HgCdTe₂ at 2.3 Å", "on_the_relaxed_bare_face": "each element's outermost atom lies at a depth of 0.0 Å for Te, 0.9 Å for Cd and 0.9 Å for Hg", "note": "The lattice lengths are the unstrained crystal's, and the bare levels the strained film's.", "hse06_gap_eV": 0.43, "r2scan_rvv10_gap_without_spin_orbit_coupling_eV": 0.29, "spin_orbit_coupling_included": true, "bare_ionisation_energy_eV": 5.12, "bare_electron_affinity_eV": 4.69}, "fit": "2 cells of HgCdTe₂(112) on 10 of HfS₂(0001), with [1-10] along [1-100], in 114.1 Å² and 200 atoms; the film is strained by −1.8% and −3.5% in the plane and +2.9% along its normal", "values": {"valence_offset_eV": 1.52, "conduction_offset_eV": 0.11, "work_of_separation_J_per_m2": 0.2, "shortest_distance_across_A": 3.6, "interface_dipole_eV": -0.17, "alignment": "between types I and II, as the two conduction edges are nearly level"}, "standard_errors": {}, "definitions": {"valence_offset_eV": "The film's valence edge less the substrate's.", "conduction_offset_eV": "The film's conduction edge less the substrate's.", "work_of_separation_J_per_m2": "The energy to part the interface into two relaxed slabs, with the film still strained.", "shortest_distance_across_A": "The shortest distance between an atom of the substrate and one of the film.", "interface_dipole_eV": "How far joining raises the film's levels against the substrate's, from where a common vacuum level puts them."}, "search": ["the learned potential PET-MAD, with D3's dispersion, relaxed 32 placings, and has a work of separation of 0.22 J/m² for this one", "HfS₂ ends, before relaxing and in one cell of its face, in S, Hf at 1.4 Å, S at 2.9 Å", "HgCdTe₂ ends, before relaxing and in one cell of its face, in HgCdTe₂, HgCdTe₂ at 2.3 Å", "HgCdTe₂'s indices are on its ordered cell's axes, and its (112) is the (110) face of its parent zincblende"], "other_endings": [], "bonding": "shortest distance across 3.60 Å (Te–S, the film's atom first); contacts within 1.17 times their covalent radii and 0.7 Å of both atoms' shortest: none", "structure": {"cell_A": [[0.0, 6.287, 0.0], [-18.149, 0.0, 0.0], [0.0, 0.0, 60.48]], "symbols": "S Hf S S Hf S S Hf S S Hf S S Hf S S Hf S S Hf S S Hf S S Hf S S Hf S S Hf S S Hf S S Hf S S Hf S S Hf S S Hf S S Hf S S Hf S S Hf S S Hf S S Hf S S Hf S S Hf S S Hf S S Hf S S Hf S S Hf S S Hf S S Hf S S Hf S S Hf S S Hf S S Hf S S Hf S S Hf S S Hf S S Hf S S Hf S S Hf S S Hf S Te Hg Cd Te Te Hg Cd Te Te Hg Cd Te Te Hg Cd Te Te Hg Cd Te Te Hg Cd Te Te Hg Cd Te Te Hg Cd Te Te Hg Cd Te Te Hg Cd Te Te Hg Cd Te Te Hg Cd Te Te Hg Cd Te Te Hg Cd Te Te Hg Cd Te Te Hg Cd Te Te Hg Cd Te Te Hg Cd Te Te Hg Cd Te Te Hg Cd Te", "substrate_atoms": 120, "positions_from_the_learned_potential_A": [[-12.71, 1.04, 7.46], [-14.52, 6.27, 8.9], [-14.52, 2.09, 10.33], [-12.7, 1.05, 13.34], [-14.52, -0.0, 14.78], [-14.52, 2.1, 16.21], [-12.7, 1.05, 19.23], [-14.52, -0.0, 20.66], [-14.52, 2.1, 22.1], [-12.71, 1.06, 25.09], [-14.52, 0.0, 26.51], [-14.52, 2.11, 27.95], [-14.52, 4.18, 7.46], [-16.34, 3.13, 8.9], [-16.34, 5.23, 10.33], [-14.52, 4.19, 13.34], [-16.33, 3.14, 14.78], [-16.33, 5.24, 16.21], [-14.52, 4.19, 19.23], [-16.33, 3.14, 20.66], [-16.33, 5.24, 22.1], [-14.52, 4.2, 25.08], [-16.34, 3.15, 26.51], [-16.34, 5.25, 27.95], [-9.08, 1.04, 7.46], [-10.89, 6.27, 8.9], [-10.89, 2.09, 10.33], [-9.07, 1.05, 13.34], [-10.89, -0.0, 14.78], [-10.89, 2.1, 16.21], [-9.07, 1.05, 19.23], [-10.89, -0.0, 20.66], [-10.89, 2.1, 22.1], [-9.08, 1.06, 25.09], [-10.89, 0.01, 26.52], [-10.9, 2.12, 27.95], [-10.89, 4.18, 7.46], [-12.71, 3.13, 8.9], [-12.71, 5.23, 10.33], [-10.89, 4.19, 13.34], [-12.7, 3.14, 14.78], [-12.7, 5.24, 16.21], [-10.89, 4.19, 19.23], [-12.7, 3.14, 20.66], [-12.7, 5.24, 22.1], [-10.89, 4.21, 25.09], [-12.71, 3.16, 26.51], [-12.71, 5.26, 27.97], [-5.45, 1.04, 7.46], [-7.27, 6.27, 8.9], [-7.26, 2.09, 10.33], [-5.44, 1.05, 13.34], [-7.26, -0.0, 14.78], [-7.26, 2.1, 16.21], [-5.44, 1.05, 19.23], [-7.26, -0.0, 20.66], [-7.26, 2.1, 22.1], [-5.45, 1.05, 25.09], [-7.27, 0.0, 26.52], [-7.27, 2.1, 27.97], [-7.26, 4.18, 7.46], [-9.08, 3.13, 8.9], [-9.08, 5.23, 10.33], [-7.26, 4.19, 13.34], [-9.07, 3.14, 14.78], [-9.07, 5.24, 16.21], [-7.26, 4.19, 19.23], [-9.07, 3.14, 20.66], [-9.07, 5.24, 22.1], [-7.26, 4.2, 25.09], [-9.08, 3.16, 26.52], [-9.08, 5.25, 27.97], [-1.82, 1.04, 7.46], [-3.64, 6.27, 8.9], [-3.63, 2.09, 10.33], [-1.81, 1.05, 13.34], [-3.63, 6.29, 14.78], [-3.63, 2.1, 16.21], [-1.81, 1.05, 19.23], [-3.63, 6.29, 20.66], [-3.63, 2.1, 22.1], [-1.82, 1.05, 25.09], [-3.63, 6.28, 26.52], [-3.63, 2.09, 27.99], [-3.63, 4.18, 7.46], [-5.45, 3.13, 8.9], [-5.45, 5.23, 10.33], [-3.63, 4.19, 13.34], [-5.44, 3.14, 14.78], [-5.44, 5.24, 16.21], [-3.63, 4.19, 19.23], [-5.44, 3.14, 20.66], [-5.44, 5.24, 22.1], [-3.63, 4.18, 25.09], [-5.45, 3.14, 26.53], [-5.44, 5.24, 27.95], [-16.34, 1.04, 7.46], [-0.01, 6.27, 8.9], [-0.0, 2.09, 10.33], [-16.33, 1.05, 13.34], [0.0, 0.0, 14.78], [-0.0, 2.1, 16.21], [-16.33, 1.05, 19.23], [0.0, 0.0, 20.66], [-0.0, 2.1, 22.1], [-16.34, 1.05, 25.08], [-0.0, 6.29, 26.51], [-18.15, 2.1, 27.97], [-0.0, 4.18, 7.46], [-1.82, 3.13, 8.9], [-1.82, 5.23, 10.33], [-0.0, 4.19, 13.34], [-1.81, 3.14, 14.78], [-1.81, 5.24, 16.21], [-0.0, 4.19, 19.23], [-1.81, 3.14, 20.66], [-1.81, 5.24, 22.1], [-0.01, 4.19, 25.09], [-1.82, 3.14, 26.53], [-1.82, 5.24, 27.94], [-8.43, 3.66, 53.02], [-6.12, 4.97, 52.14], [-10.71, 4.97, 52.14], [-12.95, 3.59, 52.96], [-10.69, 0.73, 50.3], [-8.45, 2.48, 50.5], [-12.98, 2.36, 50.43], [-6.19, 0.73, 50.29], [-13.0, 3.8, 47.98], [-10.71, 5.42, 47.99], [-6.19, 5.44, 47.97], [-8.43, 3.78, 47.98], [-6.18, 0.66, 45.6], [-12.96, 2.28, 45.61], [-8.44, 2.3, 45.59], [-10.69, 0.64, 45.6], [-8.44, 3.8, 43.22], [-6.14, 5.42, 43.23], [-10.7, 5.44, 43.21], [-12.94, 3.78, 43.22], [-10.69, 0.66, 40.84], [-8.4, 2.28, 40.85], [-12.95, 2.3, 40.83], [-6.12, 0.64, 40.84], [-12.95, 3.8, 38.46], [-10.65, 5.42, 38.47], [-6.13, 5.44, 38.45], [-8.38, 3.78, 38.46], [-6.13, 0.66, 36.08], [-12.91, 2.28, 36.09], [-8.39, 2.3, 36.07], [-10.63, 0.64, 36.08], [-8.34, 3.9, 33.78], [-15.17, 5.63, 33.57], [-10.66, 5.48, 33.63], [-12.94, 3.86, 33.77], [-10.66, 0.45, 31.14], [-8.45, 1.89, 31.92], [-12.9, 1.88, 31.84], [-15.19, 0.53, 31.09], [-17.5, 3.66, 53.02], [-15.2, 4.97, 52.14], [-1.64, 4.97, 52.14], [-3.88, 3.59, 52.96], [-1.62, 0.73, 50.3], [-17.52, 2.48, 50.5], [-3.9, 2.36, 50.43], [-15.27, 0.73, 50.29], [-3.92, 3.8, 47.98], [-1.63, 5.42, 47.99], [-15.26, 5.44, 47.97], [-17.5, 3.78, 47.98], [-15.25, 0.66, 45.6], [-3.89, 2.28, 45.61], [-17.52, 2.3, 45.59], [-1.61, 0.64, 45.6], [-17.51, 3.8, 43.22], [-15.22, 5.42, 43.23], [-1.62, 5.44, 43.21], [-3.87, 3.78, 43.22], [-1.62, 0.66, 40.84], [-17.47, 2.28, 40.85], [-3.88, 2.3, 40.83], [-15.2, 0.64, 40.84], [-3.87, 3.8, 38.46], [-1.58, 5.42, 38.47], [-15.21, 5.44, 38.45], [-17.45, 3.78, 38.46], [-15.2, 0.66, 36.08], [-3.84, 2.28, 36.09], [-17.46, 2.3, 36.07], [-1.56, 0.64, 36.08], [-17.44, 3.89, 33.77], [-6.04, 5.64, 33.56], [-1.6, 5.49, 33.63], [-3.86, 3.83, 33.73], [-1.56, 0.47, 31.15], [-17.48, 1.87, 31.89], [-3.84, 1.9, 31.73], [-6.17, 0.55, 31.08]], "relaxed_positions_A": [[-12.71, 1.04, 7.46], [-14.52, 6.27, 8.9], [-14.52, 2.09, 10.33], [-12.7, 1.05, 13.34], [-14.52, 0.0, 14.78], [-14.52, 2.1, 16.21], [-12.7, 1.05, 19.23], [-14.52, 0.0, 20.66], [-14.52, 2.1, 22.1], [-12.71, 1.05, 25.08], [-14.53, 0.0, 26.51], [-14.53, 2.11, 27.95], [-14.52, 4.18, 7.46], [-16.34, 3.13, 8.9], [-16.34, 5.23, 10.33], [-14.52, 4.19, 13.34], [-16.33, 3.14, 14.78], [-16.33, 5.24, 16.21], [-14.52, 4.19, 19.23], [-16.33, 3.14, 20.66], [-16.33, 5.24, 22.1], [-14.53, 4.2, 25.08], [-16.35, 3.15, 26.51], [-16.35, 5.24, 27.95], [-9.08, 1.04, 7.46], [-10.89, 6.27, 8.9], [-10.89, 2.09, 10.33], [-9.07, 1.05, 13.34], [-10.89, 0.0, 14.78], [-10.89, 2.1, 16.21], [-9.07, 1.05, 19.23], [-10.89, 0.0, 20.66], [-10.89, 2.1, 22.1], [-9.09, 1.05, 25.09], [-10.9, 0.01, 26.52], [-10.9, 2.11, 27.95], [-10.89, 4.18, 7.46], [-12.71, 3.13, 8.9], [-12.71, 5.23, 10.33], [-10.89, 4.19, 13.34], [-12.7, 3.14, 14.78], [-12.7, 5.24, 16.21], [-10.89, 4.19, 19.23], [-12.7, 3.14, 20.66], [-12.7, 5.24, 22.1], [-10.9, 4.21, 25.08], [-12.71, 3.16, 26.51], [-12.72, 5.25, 27.97], [-5.45, 1.04, 7.46], [-7.27, 6.27, 8.9], [-7.26, 2.09, 10.33], [-5.44, 1.05, 13.34], [-7.26, 0.0, 14.78], [-7.26, 2.1, 16.21], [-5.44, 1.05, 19.23], [-7.26, 0.0, 20.66], [-7.26, 2.1, 22.1], [-5.45, 1.05, 25.08], [-7.27, -0.0, 26.51], [-7.27, 2.1, 27.96], [-7.26, 4.18, 7.46], [-9.08, 3.13, 8.9], [-9.08, 5.23, 10.33], [-7.26, 4.19, 13.34], [-9.07, 3.14, 14.78], [-9.07, 5.24, 16.21], [-7.26, 4.19, 19.23], [-9.07, 3.14, 20.66], [-9.07, 5.24, 22.1], [-7.27, 4.19, 25.08], [-9.08, 3.15, 26.52], [-9.08, 5.25, 27.96], [-1.82, 1.04, 7.46], [-3.64, 6.27, 8.9], [-3.63, 2.09, 10.33], [-1.81, 1.05, 13.34], [-3.63, 6.29, 14.78], [-3.63, 2.1, 16.21], [-1.81, 1.05, 19.23], [-3.63, 6.29, 20.66], [-3.63, 2.1, 22.1], [-1.83, 1.05, 25.08], [-3.64, 6.27, 26.51], [-3.64, 2.09, 27.97], [-3.63, 4.18, 7.46], [-5.45, 3.13, 8.9], [-5.45, 5.23, 10.33], [-3.63, 4.19, 13.34], [-5.44, 3.14, 14.78], [-5.44, 5.24, 16.21], [-3.63, 4.19, 19.23], [-5.44, 3.14, 20.66], [-5.44, 5.24, 22.1], [-3.64, 4.18, 25.08], [-5.46, 3.14, 26.52], [-5.45, 5.23, 27.94], [-16.34, 1.04, 7.46], [-0.01, 6.27, 8.9], [-0.0, 2.09, 10.33], [-16.33, 1.05, 13.34], [0.0, 0.0, 14.78], [0.0, 2.1, 16.21], [-16.33, 1.05, 19.23], [0.0, 0.0, 20.66], [0.0, 2.1, 22.1], [-16.35, 1.05, 25.08], [-0.01, 6.28, 26.51], [-18.15, 2.09, 27.96], [-0.0, 4.18, 7.46], [-1.82, 3.13, 8.9], [-1.82, 5.23, 10.33], [0.0, 4.19, 13.34], [-1.81, 3.14, 14.78], [-1.81, 5.24, 16.21], [0.0, 4.19, 19.23], [-1.81, 3.14, 20.66], [-1.81, 5.24, 22.1], [-0.01, 4.18, 25.08], [-1.82, 3.14, 26.52], [-1.83, 5.23, 27.94], [-8.42, 3.67, 53.05], [-6.11, 4.98, 52.16], [-10.7, 4.98, 52.17], [-12.94, 3.59, 52.99], [-10.68, 0.73, 50.32], [-8.44, 2.49, 50.53], [-12.97, 2.36, 50.45], [-6.19, 0.73, 50.32], [-12.99, 3.81, 48.01], [-10.7, 5.42, 48.02], [-6.18, 5.44, 48.0], [-8.42, 3.79, 48.01], [-6.17, 0.66, 45.63], [-12.95, 2.28, 45.64], [-8.43, 2.3, 45.62], [-10.68, 0.64, 45.63], [-8.43, 3.81, 43.25], [-6.13, 5.42, 43.26], [-10.69, 5.44, 43.24], [-12.93, 3.79, 43.25], [-10.68, 0.66, 40.87], [-8.39, 2.28, 40.88], [-12.95, 2.3, 40.86], [-6.11, 0.64, 40.87], [-12.94, 3.81, 38.49], [-10.65, 5.42, 38.5], [-6.13, 5.44, 38.48], [-8.37, 3.79, 38.49], [-6.12, 0.66, 36.11], [-12.9, 2.28, 36.12], [-8.38, 2.3, 36.1], [-10.63, 0.64, 36.11], [-8.34, 3.9, 33.81], [-15.17, 5.63, 33.61], [-10.65, 5.49, 33.66], [-12.94, 3.87, 33.8], [-10.66, 0.46, 31.16], [-8.44, 1.87, 31.96], [-12.91, 1.87, 31.91], [-15.19, 0.53, 31.11], [-17.49, 3.67, 53.05], [-15.19, 4.98, 52.16], [-1.63, 4.98, 52.17], [-3.87, 3.59, 52.99], [-1.61, 0.73, 50.32], [-17.51, 2.49, 50.53], [-3.9, 2.36, 50.45], [-15.26, 0.73, 50.32], [-3.92, 3.81, 48.01], [-1.62, 5.42, 48.02], [-15.25, 5.44, 48.0], [-17.5, 3.79, 48.01], [-15.25, 0.66, 45.63], [-3.88, 2.28, 45.64], [-17.51, 2.3, 45.62], [-1.6, 0.64, 45.63], [-17.5, 3.81, 43.25], [-15.21, 5.42, 43.26], [-1.61, 5.44, 43.24], [-3.86, 3.79, 43.25], [-1.61, 0.66, 40.87], [-17.46, 2.28, 40.88], [-3.87, 2.3, 40.86], [-15.19, 0.64, 40.87], [-3.86, 3.81, 38.49], [-1.57, 5.42, 38.5], [-15.2, 5.44, 38.48], [-17.44, 3.79, 38.49], [-15.19, 0.66, 36.11], [-3.83, 2.28, 36.12], [-17.46, 2.3, 36.1], [-1.55, 0.64, 36.11], [-17.43, 3.9, 33.81], [-6.06, 5.64, 33.6], [-1.59, 5.51, 33.65], [-3.86, 3.86, 33.79], [-1.58, 0.5, 31.17], [-17.46, 1.87, 31.95], [-3.85, 1.88, 31.86], [-6.15, 0.55, 31.11]], "largest_force_eV_per_A": 0.035}, "run_times": ["structure search with the learned potential PET-MAD and D3 (200 atoms): 341 s on 16 vCPUs (AMD EPYC).", "r²SCAN+rVV10 potentials and edges of a bulk crystal in our DFT code, 2 runs (3 to 4 atoms): 4 to 5 s each on 16 vCPUs (AMD EPYC).", "HSE06 band edges of a bulk crystal in our DFT code, 2 runs (3 to 4 atoms): 8 s each on 16 vCPUs (AMD EPYC).", "r²SCAN+rVV10 relaxation of a slab in our DFT code (200 atoms): 673 s on 60 vCPUs (Intel Xeon).", "r²SCAN+rVV10 single point of a slab in our DFT code (200 atoms): 851 s on 60 vCPUs (Intel Xeon).", "r²SCAN+rVV10 relaxation of a slab in our DFT code, 2 runs (80 to 120 atoms): 72 to 319 s each on 16 vCPUs (AMD EPYC).", "r²SCAN+rVV10 single point of a slab in our DFT code, 2 runs (80 to 120 atoms): 53 to 162 s each on 16 vCPUs (AMD EPYC)."]}